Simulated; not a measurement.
{"material": "amorphous Si₇₀Sc₂₂Al₈ oxide", "family": "silicate, aluminate and oxynitride glasses", "design": {"Al": 8, "Mg": 0, "Sr": 0, "La": 0, "Y": 0, "Sc": 22, "Ta": 0, "Ti": 0, "nitrogen": 0}, "nominal_atomic_percent": {"Si": 24.56, "Sc": 7.72, "Al": 2.81, "O": 64.91}, "method": "One small cell of this glass, which a learned potential quenched from the melt. r²SCAN in the DFT code relaxed the atoms without spin, in a cell whose volume the potential had set, and HSE06 was run on the result. A gap lies between a cell's highest filled and lowest empty levels at Γ, so tail and defect states count. The formation energy is from the elements' crystals and O₂ and N₂ molecules, with no correction. The quench is many orders of magnitude faster than any real melt's, and the glass has no hydrogen or pores, so a deposited film may be denser or lighter. This composition may crystallise or unmix when it is really melted.", "check_against_measurements": "None of these values has been checked against measurements.", "atoms_in_the_cell": {"Al": 2, "O": 52, "Sc": 6, "Si": 20}, "shows_crystalline_order": false, "formation_energy_ev_per_atom": -3.059, "r2scan_gap_ev": 4.444, "hse06_gap_ev": 5.754, "relaxation": {"converged": true, "steps": 8, "energy_change_ev": -0.15, "largest_force_left_ev_per_angstrom": 0.045}, "structure_from_the_learned_potential": {"cubic_cell_side_angstrom": 10.469, "positions_angstrom": {"Al": [[7.84, 7.073, 0.875], [0.271, 0.657, 2.526]], "O": [[7.178, 3.957, 8.774], [4.562, 4.682, 10.331], [3.728, 7.273, 2.061], [9.396, 10.095, 2.631], [4.656, 1.355, 4.024], [0.119, 6.178, 5.17], [2.528, 9.485, 3.124], [0.377, 5.433, 1.515], [3.026, 10.449, 5.618], [3.544, 4.077, 5.042], [1.171, 7.979, 1.477], [7.804, 7.961, 2.306], [6.043, 3.186, 1.994], [1.306, 0.502, 1.176], [5.795, 5.402, 6.524], [0.662, 1.142, 9.196], [9.919, 2.825, 4.946], [6.038, 7.872, 5.49], [10.241, 2.348, 2.456], [9.167, 8.271, 4.491], [1.331, 8.502, 5.199], [2.629, 6.338, 4.297], [5.31, 5.836, 3.971], [4.255, 2.109, 6.578], [3.215, 0.932, 9.691], [1.42, 6.5, 9.812], [7.865, 6.061, 5.032], [2.132, 6.694, 6.882], [9.395, 7.146, 0.156], [8.614, 1.718, 8.733], [9.174, 7.415, 6.971], [8.461, 4.148, 2.96], [0.931, 0.682, 4.36], [4.739, 6.951, 8.706], [7.188, 8.105, 8.507], [3.455, 4.278, 7.745], [7.86, 9.598, 6.469], [3.723, 4.56, 2.447], [8.252, 3.091, 0.571], [1.728, 2.673, 6.22], [10.301, 0.93, 6.752], [2.005, 2.857, 0.411], [5.215, 9.612, 9.393], [9.908, 3.92, 9.384], [7.847, 1.77, 3.617], [3.357, 9.293, 0.653], [5.537, 10.4, 6.047], [6.189, 7.52, 0.288], [7.046, 9.771, 3.941], [5.018, 0.96, 1.028], [7.111, 5.472, 1.23], [9.415, 9.669, 8.509]], "Sc": [[5.008, 6.015, 1.378], [2.789, 6.107, 8.551], [4.072, 3.145, 1.009], [6.144, 1.225, 2.816], [0.138, 3.708, 0.78], [5.493, 4.847, 8.364]], "Si": [[4.374, 0.887, 5.526], [2.674, 8.449, 1.842], [5.769, 8.082, 9.29], [4.275, 10.413, 10.455], [0.449, 6.776, 0.604], [9.076, 2.77, 3.564], [8.423, 9.026, 3.285], [3.215, 3.345, 6.432], [9.181, 6.937, 5.404], [7.428, 3.965, 1.705], [6.611, 9.374, 5.492], [8.445, 8.68, 7.668], [8.466, 3.228, 9.366], [1.763, 1.31, 10.344], [3.75, 5.217, 3.942], [6.259, 6.26, 5.273], [1.577, 6.89, 5.407], [0.51, 1.827, 5.62], [9.846, 0.754, 8.304], [1.993, 9.81, 4.594]]}}, "structure_relaxed_by_dft": {"cubic_cell_side_angstrom": 10.469, "positions_angstrom": {"Al": [[7.865, 7.051, 0.867], [0.247, 0.618, 2.523]], "O": [[7.2, 4.055, 8.82], [4.617, 4.656, 10.379], [3.796, 7.259, 2.057], [9.367, 10.054, 2.581], [4.668, 1.364, 4.028], [0.074, 6.193, 5.095], [2.63, 9.452, 3.164], [0.434, 5.39, 1.467], [3.018, 0.009, 5.636], [3.534, 4.125, 5.081], [1.195, 7.927, 1.593], [7.688, 7.996, 2.266], [6.083, 3.154, 1.966], [1.333, 0.451, 1.217], [5.787, 5.443, 6.573], [0.564, 1.172, 9.312], [9.909, 2.786, 4.959], [6.07, 7.892, 5.502], [10.23, 2.304, 2.455], [9.079, 8.264, 4.465], [1.313, 8.502, 5.187], [2.587, 6.348, 4.225], [5.296, 5.852, 4.021], [4.263, 2.132, 6.58], [3.154, 0.825, 9.645], [1.497, 6.593, 9.844], [7.847, 6.032, 5.054], [2.071, 6.624, 6.801], [9.442, 7.166, 0.211], [8.591, 1.791, 8.68], [9.168, 7.456, 6.945], [8.495, 4.128, 2.971], [0.924, 0.642, 4.358], [4.689, 6.963, 8.684], [7.134, 8.136, 8.402], [3.439, 4.273, 7.783], [7.886, 9.662, 6.417], [3.753, 4.568, 2.47], [8.334, 3.141, 0.566], [1.743, 2.67, 6.206], [10.343, 0.924, 6.797], [2.055, 2.802, 0.429], [5.231, 9.6, 9.431], [9.958, 3.957, 9.374], [7.842, 1.754, 3.609], [3.357, 9.241, 0.656], [5.525, 10.398, 6.064], [6.236, 7.428, 0.187], [7.001, 9.799, 3.91], [4.945, 0.964, 1.027], [7.147, 5.463, 1.287], [9.353, 9.703, 8.522]], "Sc": [[5.069, 6.013, 1.384], [2.747, 6.16, 8.491], [4.086, 3.169, 1.059], [6.144, 1.212, 2.806], [0.158, 3.679, 0.758], [5.486, 4.857, 8.387]], "Si": [[4.378, 0.904, 5.537], [2.709, 8.417, 1.877], [5.754, 8.069, 9.245], [4.244, 10.387, 10.458], [0.494, 6.78, 0.628], [9.08, 2.74, 3.565], [8.36, 9.021, 3.247], [3.212, 3.363, 6.457], [9.145, 6.943, 5.391], [7.471, 3.949, 1.713], [6.615, 9.407, 5.469], [8.421, 8.724, 7.621], [8.498, 3.294, 9.344], [1.767, 1.263, 10.375], [3.747, 5.244, 3.954], [6.254, 6.277, 5.313], [1.532, 6.881, 5.337], [0.521, 1.803, 5.631], [9.812, 0.785, 8.331], [2.017, 9.799, 4.6]]}}, "run_times": ["a learned potential's quench at 7 K/ps in LAMMPS, 4 melts to a run, 4 runs (399 atoms): 3,560 to 4,091 s each on 4 vCPUs (AMD EPYC).", "a learned potential's quench of 6 small cells in LAMMPS (80 atoms): 179 s on 4 vCPUs (AMD EPYC).", "r²SCAN relaxation, 6 runs (77 to 82 atoms): 65 to 81 s each on 16 vCPUs (Intel Xeon).", "r²SCAN single point, 6 runs (77 to 82 atoms): 7 to 13 s each on 16 vCPUs (Intel Xeon).", "HSE06 single point, 6 runs (77 to 82 atoms): 14 to 32 s each on 16 vCPUs (Intel Xeon)."]}